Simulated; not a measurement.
{"series": "Ordered monolayers: R = octadecyl; bare monoclinic HfO₂(-111); 4.58 molecules per nm²", "what_changes": "the head", "about": "These values are gathered from the members' own records, and the series may have further members that aren't given here. A pair of members is compared in the methods that have both. The methods disagree on it if two put it in opposite orders, each by more than any stated margin, and it's otherwise too close to tell if one is within that margin. Signs are counted likewise. A percentage is null where the mean size is within the margin. Agreement between methods doesn't show that they're right.", "quantities": [{"quantity": "the energy of the equation, per molecule, in eV", "methods_and_checks": ["Plane-wave PAW DFT in VASP 6.6.1, at 0 K with no vibrations. rev-vdW-DF2 relaxed the structures, and r²SCAN+rVV10, optB88-vdW and BEEF-vdW are single points on those. These calculations missed our marks against measured monolayers, as their changes of work function are off by 69 to 87%, mostly too negative, and their energies are unchecked. A second, harder search of 55 random layers found a packing over 0.1 eV lower for 3 of them, by up to 0.3 eV (16%). It moved their changes of work function, which depend strongly on the packing, by about 0.14 eV (12%) on average, and by up to 1.6 eV."], "members": [{"member": "R–COOH → RCOO* + H*", "rev-vdW-DF2": -3.48, "r²SCAN+rVV10": -3.76, "optB88-vdW": -4.23, "BEEF-vdW": -2.51}, {"member": "R–OH → RO* + H*", "note": "Protons moved as it relaxed. In each cell the molecules have given 1 to the face, where by the equation they give 2. The values are of the relaxed structure.", "rev-vdW-DF2": -2.78, "r²SCAN+rVV10": -3.0, "optB88-vdW": -3.46, "BEEF-vdW": -1.83}, {"member": "R–PO(OH)₂ → RPO₃H* + H*", "note": "A proton has passed between the cell's heads, which hold 0 and 2 acidic H, so the equation gives only their average form.", "rev-vdW-DF2": -4.03, "r²SCAN+rVV10": -4.36, "optB88-vdW": -4.78, "BEEF-vdW": -2.86}, {"member": "R–SH → RS* + H*", "note": "Protons moved as it relaxed. In each cell the molecules have given 1 to the face, where by the equation they give 2. The values are of the relaxed structure.", "rev-vdW-DF2": -2.58, "r²SCAN+rVV10": -2.79, "optB88-vdW": -3.26, "BEEF-vdW": -1.56}, {"member": "R–SO₃H → RSO₃* + H*", "rev-vdW-DF2": -3.71, "r²SCAN+rVV10": -4.06, "optB88-vdW": -4.47, "BEEF-vdW": -2.66}], "agreement": {"margin": 0.1, "all methods": {"on_each_member's_sign": {"agree": 5, "disagree": 0}, "on_each_pair's_order": {"agree": 10, "disagree": 0}}, "r²SCAN+rVV10 against rev-vdW-DF2": {"on_each_member's_sign": {"agree": 5, "disagree": 0}, "on_each_pair's_order": {"agree": 10, "disagree": 0}, "mean_difference": -0.278, "mean_absolute_difference_as_percent_of_the_mean_size": 8.4, "mean_absolute_difference_in_changes_between_members_as_percent_of_their_mean_size": 10.2}, "optB88-vdW against rev-vdW-DF2": {"on_each_member's_sign": {"agree": 5, "disagree": 0}, "on_each_pair's_order": {"agree": 10, "disagree": 0}, "mean_difference": -0.724, "mean_absolute_difference_as_percent_of_the_mean_size": 21.8, "mean_absolute_difference_in_changes_between_members_as_percent_of_their_mean_size": 6.0}, "BEEF-vdW against rev-vdW-DF2": {"on_each_member's_sign": {"agree": 5, "disagree": 0}, "on_each_pair's_order": {"agree": 10, "disagree": 0}, "mean_difference": 1.03, "mean_absolute_difference_as_percent_of_the_mean_size": 31.1, "mean_absolute_difference_in_changes_between_members_as_percent_of_their_mean_size": 13.6}}}, {"quantity": "the change of work function, in eV", "methods_and_checks": ["Plane-wave PAW DFT in VASP 6.6.1, at 0 K with no vibrations. rev-vdW-DF2 relaxed the structures, and r²SCAN+rVV10, optB88-vdW and BEEF-vdW are single points on those. These calculations missed our marks against measured monolayers, as their changes of work function are off by 69 to 87%, mostly too negative, and their energies are unchecked. A second, harder search of 55 random layers found a packing over 0.1 eV lower for 3 of them, by up to 0.3 eV (16%). It moved their changes of work function, which depend strongly on the packing, by about 0.14 eV (12%) on average, and by up to 1.6 eV."], "members": [{"member": "R–COOH → RCOO* + H*", "rev-vdW-DF2": -1.52, "r²SCAN+rVV10": -1.51, "optB88-vdW": -1.51, "BEEF-vdW": -1.4}, {"member": "R–OH → RO* + H*", "note": "Protons moved as it relaxed. In each cell the molecules have given 1 to the face, where by the equation they give 2. The values are of the relaxed structure.", "rev-vdW-DF2": -1.83, "r²SCAN+rVV10": -1.8, "optB88-vdW": -1.83, "BEEF-vdW": -1.75}, {"member": "R–PO(OH)₂ → RPO₃H* + H*", "note": "A proton has passed between the cell's heads, which hold 0 and 2 acidic H, so the equation gives only their average form.", "rev-vdW-DF2": -1.3, "r²SCAN+rVV10": -1.24, "optB88-vdW": -1.29, "BEEF-vdW": -1.19}, {"member": "R–SH → RS* + H*", "note": "Protons moved as it relaxed. In each cell the molecules have given 1 to the face, where by the equation they give 2. The values are of the relaxed structure.", "rev-vdW-DF2": -0.67, "r²SCAN+rVV10": -0.62, "optB88-vdW": -0.66, "BEEF-vdW": -0.6}, {"member": "R–SO₃H → RSO₃* + H*", "rev-vdW-DF2": -0.7, "r²SCAN+rVV10": -0.61, "optB88-vdW": -0.69, "BEEF-vdW": -0.56}], "agreement": {"margin": 0.3, "all methods": {"on_each_member's_sign": {"agree": 5, "disagree": 0}, "on_each_pair's_order": {"agree": 7, "disagree": 0, "too_close_to_tell": 3}}, "r²SCAN+rVV10 against rev-vdW-DF2": {"on_each_member's_sign": {"agree": 5, "disagree": 0}, "on_each_pair's_order": {"agree": 7, "disagree": 0, "too_close_to_tell": 3}, "mean_difference": 0.048, "mean_absolute_difference_as_percent_of_the_mean_size": 4.0, "mean_absolute_difference_in_changes_between_members_as_percent_of_their_mean_size": 6.1}, "optB88-vdW against rev-vdW-DF2": {"on_each_member's_sign": {"agree": 5, "disagree": 0}, "on_each_pair's_order": {"agree": 8, "disagree": 0, "too_close_to_tell": 2}, "mean_difference": 0.008, "mean_absolute_difference_as_percent_of_the_mean_size": 0.7, "mean_absolute_difference_in_changes_between_members_as_percent_of_their_mean_size": 0.6}, "BEEF-vdW against rev-vdW-DF2": {"on_each_member's_sign": {"agree": 5, "disagree": 0}, "on_each_pair's_order": {"agree": 8, "disagree": 0, "too_close_to_tell": 2}, "mean_difference": 0.104, "mean_absolute_difference_as_percent_of_the_mean_size": 8.6, "mean_absolute_difference_in_changes_between_members_as_percent_of_their_mean_size": 5.7}}}]}